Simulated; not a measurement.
{"formula": "La4AgAl", "space_group": "P2_1/m", "property": "Bader charges", "method": {"name": "r²SCAN, with Bader's analysis of the density", "program": "our DFT code", "known_error": "In our tests on over 100 crystals, our DFT code's and VASP's mean charges of an element differed by 0.01 e in the median, and by about 0.3 e at most, in perchlorates, where our DFT code's match a calculation with all the electrons."}, "notes": ["Sites are numbered by element in the order of the structure's list, and are given only where an element's atoms differ by 0.05 e or more.", "A Bader charge is not an oxidation state: in a salt it's usually smaller, and in an alloy it also counts how the atoms share the space.", "Our own script averages the atoms' charges, and gives any maximum of the density on a bond between two like atoms of a non-metal or metalloid to those atoms.", "Electrons between the atoms, as in an electride, count as an atom's unless the density has a maximum there."], "values": {"mean_charges_e": {"La": 0.81, "Ag": -1.64, "Al": -1.61}, "charges_of_unlike_sites_e": {"La1": 1.07, "La2": 0.73, "La3": 0.72}, "mean_basin_volumes_Å3": {"La": 28.6, "Ag": 36.0, "Al": 33.9}}, "structure": {"cell": {"a": 5.477, "b": 7.275, "c": 9.294, "beta": 96}, "sites": [["La", "2e", 0.1978, 0.25, 0.0661], ["La", "2e", 0.7787, 0.25, 0.6112], ["La", "4f", 0.3007, 0.518, 0.714], ["Ag", "2e", 0.6821, 0.25, 0.9373], ["Al", "2e", 0.2362, 0.25, 0.4147]], "relaxed_in": "r²SCAN", "starting_structure": "a guess, made by putting other elements into a known structure and scaling its cell"}, "ground_state": {"method": "r²SCAN", "program": "our DFT code", "energy_above_hull_meV_per_atom": 35, "magnetic_order": "none"}, "run_times": {"this_property": ["Our DFT code, r²SCAN single point with Bader charges (12 atoms, 270 k-points): 26 s on 16 vCPUs (Intel Xeon)."]}}